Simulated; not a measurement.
{"formula": "ScWIr6", "space_group": "P4/mmm", "property": "orbital make-up of the electronic states", "method": {"name": "r²SCAN, with Löwdin's projections of the states", "program": "our DFT code", "known_error": "In our tests on 61 crystals, our DFT code and VASP agreed within 0.05 eV on a centre and 1 point on a share nine times in ten, but another choice of orbitals often changes a share by 10 to 60% of itself, and typically moves a centre by 0.1 eV, or by 0.3 for an early metal's d and 0.7 for a metal's p."}, "notes": ["Our DFT code projects the states on free atoms' orbitals, made orthogonal by Löwdin's method, and our own script averages over energy, so counts and shares are approximate.", "A shell's centre is the mean energy of the middle 80% of its filled states, over all its element's atoms, and its marks are the means around their 10% and 90% points. Its count includes its share of the bonds, so a formally empty shell has one too.", "Energies are from the Fermi level, and states are counted down to −12 eV, or −17 for Sc 3d and W 5d. A shell may have gaps between its marks, so its centre is a mean and needn't be a level. Weight in a distant band can pull a mark far out, and the centre too.", "Densities of states are of both spins, and are converged to about 5%, except beside narrow peaks and in dips. Those at the Fermi level are averaged over about 0.1 eV, so beside a steep edge they take in its tail.", "The rest of the states lies in shells that aren't named, such as most elements' outer s, or in no orbital, as between the atoms. Most metals' empty p shells aren't projected on, so their neighbours' counts and shares take in part of that weight.", "The d shell of Sc is wide enough to take in part of the neighbours' states, so its weight in the filled states and at the Fermi level can be too high.", "These states are calculated without spin–orbit coupling, which would split Ir 5d and W 5d."], "values": {"filled_shells": {"Sc 3d": {"electrons_per_atom": 2.0, "centre_eV": -2.88, "lower_mark_eV": -6.0, "upper_mark_eV": -0.6}, "W 5d": {"electrons_per_atom": 4.8, "centre_eV": -3.85, "lower_mark_eV": -6.5, "upper_mark_eV": -1.0}, "Ir 5d": {"electrons_per_atom": 7.9, "centre_eV": -3.38, "lower_mark_eV": -6.1, "upper_mark_eV": -0.9}}, "states_at_the_fermi_level_per_eV_per_atom": 0.45, "mean_states_per_eV_per_atom_in_ranges_from_the_fermi_level": {"−1.5 to 0 eV": 0.99, "−0.3 to 0 eV": 0.6, "0 to 0.3 eV": 0.4, "0 to 1.5 eV": 0.46}, "shares_at_the_fermi_level_percent": {"Ir 5d": 76, "W 5d": 7, "Sc 3d": 4, "the rest": 13}, "states_at_the_fermi_level_per_eV_per_atom_of_its_element": {"Sc 3d": 0.14, "W 5d": 0.24, "Ir 5d": 0.45}}, "structure": {"cell": {"a": 5.503, "c": 3.885}, "sites": [["Sc", "1a", 0, 0, 0], ["W", "1c", 0.5, 0.5, 0], ["Ir", "2f", 0, 0.5, 0], ["Ir", "4k", 0.2569, 0.2569, 0.5]], "relaxed_in": "r²SCAN", "starting_structure": "a guess, made by putting other elements into another crystal's structure, and relaxing or resizing it with learned potentials"}, "ground_state": {"method": "r²SCAN", "program": "our DFT code", "energy_above_hull_meV_per_atom": 0, "magnetic_order": "none"}, "notes_on_the_results": {"notes": ["Within 1.5 eV of the Fermi level the density of states, per eV and atom and averaged over about 0.1 eV, is highest (1.50) at −1.40 eV. Within 1.5 eV of the Fermi level it is lowest (0.28) at +0.40 eV."]}, "run_times": {"this_property": ["Our DFT code, r²SCAN single point with density of states (8 atoms, 441 k-points, 2,448-point k-mesh for the density of states): 16 s on 16 vCPUs (AMD EPYC)."]}}